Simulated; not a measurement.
{"formula": "HfF4", "space_group": "P2_1/c", "property": "phonon spectrum", "method": {"name": "harmonic phonons by finite displacements in r²SCAN", "program": "The DFT code for the forces and phonopy 4.13 for the interpolation, with our own scripts for the force constants and sums", "known_error": "In our tests of r²SCAN on insulators without moments, the highest optical frequency at Γ, without any longitudinal shift, was typically 1.3% from the measured one (91 crystals) and the entropy at 298 K 1.2% (62), with nine in ten within about 6 and 4%, but one soft polar mode was 30% too low."}, "notes": ["The force constants are from frozen waves at 8 distinct wavevectors, on a superlattice that is at least 11 Å across.", "The LO–TO splitting is from Born charges and ε∞ found by perturbation theory with r²SCAN.", "The sums over the modes are given whether or not the crystal survives to each temperature, and leave out anharmonicity and thermal expansion.", "An instability between the calculated wavevectors could be missed, as could a weak one to a uniform strain.", "The Debye temperature is that of a Debye spectrum with the same mean frequency, and can lie far from the usual one, which rests on the sound waves.", "The dispersion's lines are in the reciprocal axes of the conventional cell, and run from Γ up to the wave that doubles the primitive cell. A point with * is interpolated, which is least sure for the lowest branches, and can make a real mode imaginary. At ζ = 0 the longitudinal modes have their shift for that direction.", "Wavevectors q are in the reciprocal axes of the conventional cell.", "The values leave out spin–orbit coupling.", "The remaining notes are on the crystal's structure and ground state.", "The gap of a halide in r²SCAN is typically 25 to 35% too narrow, by our tests."], "values": {"has_imaginary_modes": false, "highest_frequency_cm-1": 664, "optical_frequencies_at_gamma_cm-1": [94, 96, 110, 112, 141, 143, 147, 150, 158, 168, 173, 182, 198, 205, 205, 209, 212, 212, 219, 221, 228, 240, 244, 247, 260, 276, 280, 284, 288, 303, 305, 308, 313, 345, 350, 356, 357, 358, 370, 388, 396, 412, 422, 432, 437, 466, 470, 471, 480, 483, 484, 493, 505, 515, 584, 638, 664], "frequencies_at_zone_boundary_cm-1": {"q = (0, 0, 1/2)": [36, 36, 80, 80, 109, 109, 118, 118, 157, 157, 159, 159, 170, 170, 190, 190, 198, 198, 210, 210, 225, 225, 232, 232, 244, 244, 258, 258, 269, 269, 292, 292, 318, 318, 324, 324, 343, 343, 355, 355, 366, 366, 392, 392, 422, 422, 443, 443, 467, 467, 477, 477, 484, 484, 511, 511, 590, 590, 658, 658], "q = (1/2, 1/2, 0)": [58, 58, 85, 85, 112, 112, 137, 137, 155, 155, 157, 157, 170, 170, 183, 183, 192, 192, 201, 201, 224, 224, 239, 239, 244, 244, 262, 262, 266, 266, 293, 293, 305, 305, 308, 308, 350, 350, 368, 368, 383, 383, 400, 400, 408, 408, 456, 456, 465, 465, 472, 472, 479, 479, 501, 501, 592, 592, 636, 636], "q = (1/2, 0, 0)": [59, 100, 102, 110, 114, 116, 126, 129, 136, 146, 155, 162, 165, 174, 177, 181, 195, 196, 204, 204, 211, 214, 223, 226, 248, 255, 260, 265, 269, 276, 277, 290, 301, 305, 320, 335, 346, 356, 363, 364, 370, 381, 405, 406, 409, 409, 421, 446, 459, 461, 471, 476, 483, 499, 501, 514, 603, 630, 633, 634], "q = (1/2, 1/2, 1/2)": [68, 68, 102, 102, 109, 109, 140, 140, 151, 151, 156, 156, 176, 176, 176, 176, 189, 189, 194, 194, 215, 215, 234, 234, 256, 256, 262, 262, 278, 278, 280, 280, 308, 308, 314, 314, 359, 359, 363, 363, 384, 384, 403, 403, 406, 406, 434, 434, 463, 463, 476, 476, 476, 476, 501, 501, 620, 620, 623, 623], "q = (0, 1/2, 0)": [82, 82, 99, 99, 119, 119, 135, 135, 143, 143, 150, 150, 162, 162, 183, 183, 196, 196, 204, 204, 208, 208, 225, 225, 248, 248, 271, 271, 282, 282, 283, 283, 296, 296, 329, 329, 353, 353, 368, 368, 377, 377, 392, 392, 403, 403, 440, 440, 453, 453, 477, 477, 486, 486, 506, 506, 622, 622, 636, 636], "q = (0, 1/2, 1/2)": [85, 85, 99, 99, 112, 112, 133, 133, 149, 149, 150, 150, 172, 172, 186, 186, 188, 188, 197, 197, 218, 218, 222, 222, 245, 245, 249, 249, 279, 279, 291, 291, 318, 318, 324, 324, 353, 353, 361, 361, 371, 371, 397, 397, 416, 416, 439, 439, 445, 445, 474, 474, 485, 485, 506, 506, 625, 625, 637, 637], "q = (1/2, 0, 1/2)": [97, 97, 105, 105, 112, 112, 136, 136, 146, 146, 156, 156, 167, 167, 180, 180, 182, 182, 191, 191, 217, 217, 226, 226, 240, 240, 268, 268, 284, 284, 295, 295, 301, 301, 333, 333, 343, 343, 365, 365, 373, 373, 403, 403, 408, 408, 426, 426, 452, 452, 480, 480, 489, 489, 510, 510, 621, 621, 639, 639]}, "dispersion_cm-1": {"(ζ, 0, 0)": {"ζ = 0": [0, 0, 0, 94, 96, 110, 112, 141, 143, 147, 150, 158, 170, 173, 185, 198, 205, 205, 209, 212, 212, 221, 228, 231, 240, 244, 260, 276, 278, 280, 284, 303, 305, 308, 309, 313, 345, 350, 357, 358, 367, 370, 388, 406, 412, 422, 432, 437, 471, 471, 480, 481, 484, 493, 505, 515, 584, 602, 639, 664], "ζ = 1/4*": [33, 57, 68, 96, 111, 119, 125, 134, 139, 149, 156, 158, 169, 169, 179, 193, 197, 202, 209, 212, 213, 214, 221, 222, 245, 255, 267, 267, 270, 279, 284, 288, 300, 304, 319, 333, 346, 351, 353, 367, 370, 376, 392, 402, 414, 416, 427, 446, 458, 471, 474, 478, 483, 496, 503, 515, 602, 603, 635, 656], "ζ = 1/2": [59, 100, 102, 110, 114, 116, 126, 129, 136, 146, 155, 162, 165, 174, 177, 181, 195, 196, 204, 204, 211, 214, 223, 226, 248, 255, 260, 265, 269, 276, 277, 290, 301, 305, 320, 335, 346, 356, 363, 364, 370, 381, 405, 406, 409, 409, 421, 446, 459, 461, 471, 476, 483, 499, 501, 514, 603, 630, 633, 634]}, "(0, ζ, 0)": {"ζ = 0": [0, 0, 0, 94, 96, 110, 112, 141, 143, 147, 150, 158, 168, 179, 182, 198, 205, 205, 209, 212, 214, 219, 228, 240, 244, 247, 259, 265, 280, 284, 288, 292, 303, 308, 313, 318, 345, 352, 356, 358, 363, 370, 396, 397, 412, 422, 432, 437, 466, 471, 471, 480, 483, 493, 505, 515, 584, 614, 638, 664], "ζ = 1/4*": [41, 55, 67, 110, 112, 113, 120, 126, 142, 148, 157, 160, 164, 176, 179, 192, 193, 198, 208, 208, 211, 214, 229, 242, 242, 250, 260, 264, 276, 281, 286, 294, 299, 304, 320, 335, 344, 345, 362, 364, 369, 376, 392, 392, 410, 416, 435, 442, 458, 462, 475, 475, 481, 494, 506, 509, 604, 617, 633, 656], "ζ = 1/2": [82, 82, 99, 99, 119, 119, 135, 135, 143, 143, 150, 150, 162, 162, 183, 183, 196, 196, 204, 204, 208, 208, 225, 225, 248, 248, 271, 271, 282, 282, 283, 283, 296, 296, 329, 329, 353, 353, 368, 368, 377, 377, 392, 392, 403, 403, 440, 440, 453, 453, 477, 477, 486, 486, 506, 506, 622, 622, 636, 636]}, "(0, 0, ζ)": {"ζ = 0": [0, 0, 0, 94, 96, 110, 112, 141, 143, 147, 150, 158, 173, 180, 183, 203, 205, 205, 209, 212, 212, 221, 228, 240, 243, 244, 260, 276, 279, 280, 285, 303, 305, 308, 313, 320, 345, 350, 356, 357, 358, 383, 388, 399, 412, 422, 432, 437, 470, 471, 471, 480, 484, 493, 505, 515, 584, 596, 649, 664], "ζ = 1/4*": [21, 26, 59, 84, 93, 115, 115, 139, 147, 148, 152, 161, 176, 178, 186, 190, 202, 206, 208, 212, 213, 224, 237, 239, 241, 250, 251, 265, 270, 277, 291, 294, 310, 315, 319, 323, 344, 349, 352, 357, 365, 374, 386, 395, 418, 423, 436, 442, 468, 469, 470, 481, 483, 489, 507, 514, 586, 594, 652, 662], "ζ = 1/2": [36, 36, 80, 80, 109, 109, 118, 118, 157, 157, 159, 159, 170, 170, 190, 190, 198, 198, 210, 210, 225, 225, 232, 232, 244, 244, 258, 258, 269, 269, 292, 292, 318, 318, 324, 324, 343, 343, 355, 355, 366, 366, 392, 392, 422, 422, 443, 443, 467, 467, 477, 477, 484, 484, 511, 511, 590, 590, 658, 658]}}, "density_of_states": {"bin_width_cm-1": 40, "percent_of_modes": [0, 3, 6, 10, 11, 10, 9, 8, 6, 8, 6, 8, 7, 0, 1, 4, 2]}, "mean_frequency_cm-1": 304, "mean_frequency_by_element_cm-1": {"Hf": 179, "F": 335}, "debye_temperature_of_the_mean_frequency_K": 583, "widest_gap_cm-1": 69, "branch_groups": [{"branches": 56, "range_cm-1": [0, 515], "kinetic_energy_percent": {"F": 79, "Hf": 21}}, {"branches": 4, "range_cm-1": [584, 664], "kinetic_energy_percent": {"F": 97}}], "zero_point_energy_meV_per_atom": 56.5, "vibrational_free_energy_meV_per_atom": {"50 K": 56, "100 K": 55, "200 K": 45, "298 K": 27, "600 K": -67, "1000 K": -248}, "vibrational_entropy_J_per_K_mol_atoms": {"50 K": 1.2, "100 K": 5.0, "200 K": 13.9, "298 K": 21.4, "600 K": 37.1, "1000 K": 49.4}, "isochoric_heat_capacity_J_per_K_mol_atoms": {"50 K": 2.9, "100 K": 8.8, "200 K": 16.9, "298 K": 20.5, "600 K": 23.6, "1000 K": 24.5}, "isochoric_specific_heat_at_298_K_J_per_g_K": 0.402, "mean_on_site_force_constant_N_per_m": {"Hf": 445, "F": 149}, "rms_displacement_along_one_axis_at_298_K_Å": {"Hf": 0.059, "F": 0.093}, "rms_displacement_along_one_axis_at_0_K_Å": {"Hf": 0.027, "F": 0.058}, "rms_displacement_by_axis_at_298_K_Å": {"Hf": {"a": 0.06, "b": 0.059, "c": 0.057}, "F": {"a": 0.095, "b": 0.094, "c": 0.09}}}, "measured": ["Measured on HfF4 (C2/c): heat capacity 100.4 J/(mol K) (298.15 K).", "Measured on HfF4 (monoclinic, C2/c): standard entropy 27 cal/(mol K) (298 K)."], "structure": {"cell": {"a": 5.556, "b": 5.564, "c": 7.927, "beta": 105.87}, "sites": [["Hf", "4e", 0.2117, 0.1664, 0.1704], ["F", "4e", 0.0056, 0.0396, 0.7086], ["F", "4e", 0.1415, 0.6578, 0.5212], ["F", "4e", 0.313, 0.2397, 0.452], ["F", "4e", 0.4823, 0.0432, 0.7348]], "relaxed_in": "r²SCAN", "starting_structure": "a guess, made by putting other elements into another crystal's structure, and relaxing or resizing it with learned potentials"}, "ground_state": {"method": "r²SCAN", "program": "dft", "energy_above_hull_meV_per_atom": 0, "magnetic_order": "none"}, "notes_on_the_results": {"notes": ["The optical frequencies at Γ are without the shift of the longitudinal modes, which takes none above the highest.", "The zone's boundary is listed only where a wave doubles the cell. The softest mode there has 66% of its kinetic energy on Hf and 34% on F. F moves furthest."]}, "run_times": {"this_property": ["r²SCAN single point, 33 runs (20 atoms, 48 k-points): 24 to 57 s each on 4 vCPUs (Intel Xeon), summing to 21 min.", "r²SCAN single point, 106 runs (40 atoms, 24 k-points): 11 to 43 s each on 16 vCPUs, summing to 45 min.", "r²SCAN DFPT permittivity and Born charges with their ground state (20 atoms, 40 k-points, further k-points of its own for the field's response): 19 s on 16 vCPUs (Intel Xeon).", "phonopy, phonon spectrum and thermal properties from given force constants (20 atoms): 15 s on 4 vCPUs (Intel Xeon).", "phonopy, phonon density of states from given force constants (20 atoms): 5 s on 4 vCPUs (Intel Xeon).", "phonopy, phonon dispersion from given force constants (20 atoms): 2 s on 4 vCPUs (Intel Xeon).", "Together these used 14 vCPU-hours."]}}